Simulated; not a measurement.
{"property": "nucleation of a metal on a surface: a small cluster, flat against heaped", "metal": "Nb", "atoms": 2, "substrate": "Pt(111)", "series": ["Nb clusters on Pt(111), by the number of atoms", "Clusters of 2 atoms on Pt(111), by the metal", "Clusters of 2 Nb atoms, by the substrate"], "slab": "The slab was cut from the bulk crystal, and its lowest 32 atoms are held. Its cell has 64 atoms.", "method": "Plane-wave PAW DFT, with a dipole correction, a 3×3 k-mesh and 0.15 eV of Gaussian smearing, from which the energies are extrapolated to none. r²SCAN+rVV10 (cutoff 570 eV) chose the structures. RPBE (420 eV) and PBEsol (420 eV) relaxed those again wherever they give a value, with no wider search. Each of these has its own lattice constant. In the DFT code each final energy had a search for lower electronic states with collinear spins, which doesn't try every magnetic order. There is no spin–orbit, zero-point or thermal term, and no vibrations were calculated. The free atom is in each method's lowest state, which needn't be the real atom's.", "search": "The learned potentials PET-MAD-S v1.6.0 and PET-OMat-S v1.0.0 (with D3) relaxed 200 random, grown and altered starts, and any that split or came within 4.3 Å of its periodic image was dropped. r²SCAN+rVV10 at 450 eV on a 2×2 k-mesh shifted off Γ began to relax 4 of their low structures, and went on with 3, of which 1 had the full settings. A potential also chose some of the relaxations' steps, but every structure here ends on DFT's own forces (at most 0.06 eV/Å, or 0.08 in the other relaxed methods).", "definitions": "A cluster is heaped if an atom sits on top of others, or stands over 1.2 Å above one and clearly further from the slab, so an upright one counts. Any other is called flat, and can be tilted, puckered or even three-dimensional. Either may be a saddle. One under which a bond of the slab has parted counts apart, as reacted. Reactions, alloying and defects weren't searched for. But for their difference, the energies are of the lower of flat and heaped, and a positive binding is a gain.", "known_errors": "This method missed our own marks against measurements. In r²SCAN+rVV10, dimers' binding on metals had a median error of 47% (0.09 eV; always guessing the measured median gives 34%), too strong in 6 of 14, with the right sign in 10 of 11 changes over 0.1 eV. Lone atoms' binding, nearly all on metals, had a median error of 26% (0.53 eV; always guessing the measured median gives 15%), too strong in 21 of 26, with the right sign in 48 of 62 changes over 0.1 eV. Whether the flat cluster of six is the lower gave the observed wetting in 50 of 59 pairs, and wrongly said 'wets' in 9 and 'does not wet' in 0, while guessing that metals alone are wetted gets 50. No nitride, silica or passivated face was among these. A search of twice the effort from another seed, on 25 random pairs of this sort, ended over 0.1 eV lower for 8 of 129 structures and as much higher for 1 (by at most 1.2 eV, or 11% of that one's binding against free atoms). It found 6 forms that the first hadn't, and missed 3. With a denser mesh (and a metal one layer thicker) or a wider sheet, the binding per atom of 12 clusters of four against free atoms moved by at most 0.09 eV (2%). Heaped less flat moved by at most 0.11 eV (10% of its mean size), but for one case whose new search missed the lowest heap, by 2.0 eV.", "doubts": ["Some of these results are doubtful; see the notes after them."], "energies_eV": {"binding per atom, against lone adatoms": {"r²SCAN+rVV10": -0.47, "RPBE": -0.45, "PBEsol": -0.4}, "binding of the last atom, against a lone adatom": {"r²SCAN+rVV10": -0.94, "RPBE": -0.91, "PBEsol": -0.8}, "energy per atom over the bulk metal": {"r²SCAN+rVV10": 0.23, "RPBE": 0.31, "PBEsol": 0.47}, "binding per atom, against free atoms": {"r²SCAN+rVV10": 6.54, "RPBE": 6.07, "PBEsol": 7.23}}, "agreement_on_the_sign": {"binding per atom, against lone adatoms": "all 3 methods agree"}, "forms_not_found": {"heaped": "The potentials' search gave no heaped structure, so DFT tried none."}, "structures_in_r²SCAN+rVV10": {"surface_cell_ang": [[11.1, 0.0], [5.55, 9.62]], "flat": {"shape": "a line", "raised_atoms": 0, "distances_between_neighbours_ang": [3.23], "each_atom's_nearest_in_the_slab_ang": ["Pt 2.34, Pt 2.37, Pt 2.52", "Pt 2.34, Pt 2.37, Pt 2.52"], "heights_over_the_clean_slab's_highest_atom_but_H_ang": [1.72, 1.72], "largest_move_of_a_slab_atom_but_H_ang": 0.24, "bader_charge_e": 2.43, "atoms'_Hirshfeld_moments_muB": [0.4, 0.4], "moment_of_the_cell_muB": 0.5, "work_function_eV": 3.96, "binding_within_the_cluster_lifted_off_and_frozen_eV": 1.16, "binding_of_that_frozen_cluster_to_the_slab_eV": 11.91, "distance_to_its_periodic_image_ang": 7.9, "atoms_from_its_middle_ang": ["Nb 1.62 0.00 0.00", "Nb -1.62 0.00 0.00"], "nearest_slab_atoms_ang": ["Pt 1.38 -1.63 -1.65", "Pt -1.38 -1.63 -1.65", "Pt -2.90 1.12 -1.65", "Pt 2.90 1.12 -1.65", "Pt 0.00 1.13 -1.57", "Pt -4.16 -1.40 -1.66", "Pt 4.16 -1.40 -1.66"]}}, "lone_adatom": {"binding_against_the_free_atom_eV": {"r²SCAN+rVV10": 7.01, "RPBE": 6.52, "PBEsol": 7.63}, "in_r²SCAN+rVV10": {"each_atom's_nearest_in_the_slab_ang": ["Pt 2.36, Pt 2.36, Pt 2.36"], "heights_over_the_clean_slab's_highest_atom_but_H_ang": [1.66], "largest_move_of_a_slab_atom_but_H_ang": 0.25, "bader_charge_e": 1.39, "atoms'_Hirshfeld_moments_muB": [0.0], "moment_of_the_cell_muB": 0.0, "work_function_eV": 4.59}}, "free_atom's_unpaired_electrons": {"r²SCAN+rVV10": 5.0, "RPBE": 5.0, "PBEsol": 5.0}, "bulk_metal_cohesive_energy_eV": {"r²SCAN+rVV10": 6.76, "RPBE": 6.39, "PBEsol": 7.7}, "clean_slab_in_r²SCAN+rVV10": {"work_function_eV": 5.83}, "notes_on_the_results": {"doubts": ["The program questioned the state or energy of the lone adatom in r²SCAN+rVV10 (unconfirmed_nonmagnetic_state), the flat cluster in r²SCAN+rVV10 (unconfirmed_state), the clean slab in r²SCAN+rVV10 (unconfirmed_nonmagnetic_state) and the free atom in PBEsol (fractionally_occupied_shell)."]}, "run_times": ["search for a cluster's structures on the learned potential PET-MAD-S v1.6.0, 2 runs (65 to 66 atoms): 103 to 458 s each on 8 vCPUs (AMD EPYC, Intel Xeon).", "search for a cluster's structures on the learned potential PET-OMat-S v1.0.0, 2 runs (65 to 66 atoms): 53 to 287 s each on 8 vCPUs (AMD EPYC, Intel Xeon).", "r²SCAN+rVV10 points of a first look at a cluster (first steps chosen on PET-MAD-S v1.6.0, corrected to them), in the DFT code, 5 runs (65 to 66 atoms): 18 to 26 s each on one H100.", "r²SCAN+rVV10 points of a first look at a cluster (first steps chosen on PET-OMat-S v1.0.0, corrected to them), in the DFT code, 4 runs (65 to 66 atoms): 16 to 19 s each on one H100.", "r²SCAN+rVV10 points that relax a cluster (first steps chosen on PET-MAD-S v1.6.0, corrected to them), in the DFT code, 2 runs (65 to 66 atoms): 20 to 32 s each on one H100.", "r²SCAN+rVV10 points that relax a cluster (first steps chosen on PET-OMat-S v1.0.0, corrected to them), in the DFT code, 2 runs (65 to 66 atoms): 13 to 28 s each on one H100.", "r²SCAN+rVV10 points that relax a cluster, with the search for lower states (first steps chosen on PET-MAD-S v1.6.0, corrected to them), in the DFT code, 2 runs (65 to 66 atoms): 104 to 193 s each on one H100.", "RPBE points that relax a cluster, with the search for lower states (first steps chosen on PET-MAD-S v1.6.0, corrected to them), in the DFT code (66 atoms): 39 s on one H100.", "PBEsol points that relax a cluster, with the search for lower states (first steps chosen on PET-MAD-S v1.6.0, corrected to them), in the DFT code (66 atoms): 34 s on one H100.", "r²SCAN+rVV10 single points of a cluster lifted off its slab, with the search for lower states, in the DFT code (2 atoms): 28 s on one H100.", "r²SCAN+rVV10 relaxation of a bulk metal in the DFT code, 2 runs (1 atoms): 10 to 14 s each on 8 vCPUs (AMD EPYC).", "r²SCAN+rVV10 relaxation of a clean slab (64 atoms): 1,305 s on 16 vCPUs (AMD EPYC).", "test of whether clusters break a slab's bonds, on the learned potential PET-MAD-S v1.6.0 (68 atoms): 108 s on 4 vCPUs (Intel Xeon).", "test of whether clusters break a slab's bonds, on the learned potential PET-OMat-S v1.0.0 (68 atoms): 73 s on 4 vCPUs (AMD EPYC).", "r²SCAN+rVV10 points that relax a cluster, with the search for lower states (first steps chosen on PET-OMat-S v1.0.0, corrected to them), in the DFT code (65 atoms): 94 s on one H100.", "RPBE relaxation of a bulk metal in the DFT code, 2 runs (1 atoms): 8 s each on 8 vCPUs (AMD EPYC).", "RPBE relaxation of a clean slab, 2 runs (64 atoms): 14 to 230 s each on 16 vCPUs (AMD EPYC).", "RPBE points that relax a cluster, with the search for lower states (first steps chosen on PET-OMat-S v1.0.0, corrected to them), in the DFT code (65 atoms): 48 s on one H100.", "PBEsol relaxation of a bulk metal in the DFT code, 2 runs (1 atoms): 7 to 8 s each on 8 vCPUs (AMD EPYC).", "PBEsol relaxation of a clean slab, 2 runs (64 atoms): 18 to 236 s each on 16 vCPUs (AMD EPYC).", "PBEsol points that relax a cluster, with the search for lower states (first steps chosen on PET-OMat-S v1.0.0, corrected to them), in the DFT code (65 atoms): 27 s on one H100.", "r²SCAN+rVV10 single point of a clean slab, with the search for lower states, in the DFT code (64 atoms): 1,321 s on 16 vCPUs (AMD EPYC).", "r²SCAN+rVV10 states of a free atom in the DFT code (1 atoms): 95 s on 8 vCPUs (AMD EPYC).", "RPBE single point of a clean slab, with the search for lower states, in the DFT code (64 atoms): 271 s on 16 vCPUs (AMD EPYC).", "RPBE states of a free atom in the DFT code (1 atoms): 17 s on 8 vCPUs (AMD EPYC).", "PBEsol single point of a clean slab, with the search for lower states, in the DFT code (64 atoms): 246 s on 16 vCPUs (AMD EPYC).", "PBEsol states of a free atom in the DFT code (1 atoms): 28 s on 8 vCPUs (AMD EPYC)."]}